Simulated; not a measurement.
{"reaction": "SiH(N(CH3)2)(OCH3)2 + CH3OH → Si(N(CH3)2)(OCH3)3 + H2", "what": "Protolysis in the gas: the CH3O of CH3OH takes the place of H on Si, and that leaves with its H.", "about": "One reaction of two uncharged molecules in the gas. The first is a precursor for atomic layer or chemical vapour deposition, a fragment of one or the product of its earlier exchanges, and the other a co-reactant, etchant, by-product or radical that it may meet. Such reactions run where doses overlap, and are only analogues of those on a surface. The reaction was listed by rule, so the same pair may react faster in another way, and its molecules may never have been made. Each is taken as a monomer, though some, such as BH3 and many of Al's, dimerise. Formulas show which atoms are joined, and no multiple bonds.", "method": {"program": "PySCF 2.15.1, in Gaussian basis sets with density fitting. Elements beyond Kr have scalar-relativistic core potentials, and lighter ones no relativity.", "search": "The learned potential OrbMol-v2 searched each molecule's shapes, conformers and spins. It sought the path from random guesses with the bonds half made, and by drawing the free molecules together, and followed each saddle down on both sides. Isomers of one complex are taken to interconvert freely.", "structures": "The lowest few forms of each molecule and the lowest path's saddles were relaxed in ωB97X-D3(BJ), in def2-TZVP with def2-SVP on C and H. So were that path's intermediates, and the reactants' complex and the deepest one where the potential binds them by over 34 kJ/mol, in one whole spin. That functional also gave the harmonic vibrations (by finite differences), the dipoles, the Mayer bond orders and the Hirshfeld charges, whose free atoms are spherical, spin-restricted Hartree–Fock ones.", "energies": "Single points on those structures in def2-TZVPD, with no counterpoise correction. ωB97M-V is the main method, and each molecule has the spin that is lowest in it. Open shells are unrestricted, and so is a singlet saddle, pair's complex or molecule with a partly filled d shell, where ωB97X-D3(BJ) finds that lower. Those states were tested for stability only in that functional, from which the others start. The d⁰ molecules of Cr, Ru and Os were tested too, unless a doubt says otherwise, but are taken as open shells only where all four functionals prefer that by 8 kJ/mol or more, since exact exchange favours it. Other singlet molecules are restricted and untested. r²SCAN has no exact exchange, and usually puts barriers too low. Spin–orbit coupling is left out, but for the levels of free O, OH and halogen atoms, which are from separate first-order PBE0 runs in our DFT code.", "thermal_terms": "Ideal gases at 1 bar, of rigid rotors with unscaled harmonic vibrations, each in one conformer. The entropy of modes under about 100 cm⁻¹ is damped by Grimme's formula. All the methods share these terms.", "rates": "Transition-state theory from the free reactants over each saddle, with Eckart's tunnelling. That is in series with their meeting, as hard spheres 5 Å across, and with the products' parting, by detailed balance with such a meeting (or for a single product, with its falling apart at kT/h). They're forward rates, in the limit of high pressure, with any complex in a steady state. An error of 10 kJ/mol changes one eightfold at 300 °C. The shared entropies' error can be tenfold too, and isn't in the spread."}, "known_errors": ["Against measurements on small molecules, ωB97M-V missed three of our five marks. Its reaction enthalpies are off by 7 kJ/mol on average (8%) in 27 cases with no transition metal, which passed, and by 20 (24%) in 14 with one, which missed. Its 16 rates of abstraction are off threefold on average, which passed. Its 12 other rates are off twentyfold, and their changes between like cases by 106%, which missed. The worst are its only two of transition metals: Ti(NMe2)4 with NH3 is ten million times too slow, for no known reason, and Fe(CO)4 with H2, which changes spin, 20,000 times too fast. Its 20 activation energies are off by 7 kJ/mol (42%), which missed. In that order CCSD(T), which lacks that Ti case, is off by 6%, 16%, elevenfold, eightfold and 21%. Four more cases have no calculated rate. Nearly all the rates are of silanes and germanes, and none is of Mo, W, Ru, Rh or Ir, nor of an exchange between centres, a silylation, an addition to an oxo or a transfer of O.", "In 47 random cases with a rate, most of them small, a separate search from other random starts gave one over ten times higher in 1 (2%), by 300,000 times, and over ten times lower in 2.", "DFT refines only the potential's lowest saddle for a stage, unless that fails. "], "molecules": {"SiH(N(CH3)2)(OCH3)2": {"spin": "singlet", "reacting_bonds": ["Si–H 1.49 Å, order 0.96"], "charges_e": ["Si +0.46"], "dipole_D": 1.06, "symmetry_number": 1}, "CH3OH": {"spin": "singlet", "reacting_bonds": ["H–O 0.96 Å, order 0.98"], "dipole_D": 1.78, "symmetry_number": 1}, "Si(N(CH3)2)(OCH3)3": {"spin": "singlet", "reacting_bonds": ["Si–O 1.63 Å, order 1.21"], "charges_e": ["Si +0.53"], "dipole_D": 0.97, "symmetry_number": 1}, "H2": {"spin": "singlet", "reacting_bonds": ["H–H 0.76 Å, order 1.00"], "dipole_D": 0.0, "symmetry_number": 2}}, "reaction_enthalpy_at_298_K_kJ_mol": {"ωB97M-V": -112.5, "PW6B95-D3(BJ)": -110.1, "PBE0-D3(BJ)": -103.0, "r²SCAN-D4": -115.9, "range": "12.9 kJ/mol, 12% of their mean size", "signs": "agree"}, "of_which_zero_point_kJ_mol": -17.6, "reaction_entropy_at_298_K_J_mol_K": -50.4, "ωB97M-V_reaction_free_energy_at_1_bar_kJ_mol": {"100 °C": -93.2, "200 °C": -88.0, "300 °C": -83.0, "400 °C": -78.1}, "paths": [{"whole_spin": "singlet", "tries": 224, "path": "The lowest found. A lower one may exist.", "stages": [{"saddle_between": "the reactants' complex and the products' complex, by descents on the potential, whose saddle is like this one", "imaginary_mode_cm-1": "1102i", "enthalpy_over_the_free_reactants_at_298_K_kJ_mol": {"ωB97M-V": 102.5, "PW6B95-D3(BJ)": 103.3, "PBE0-D3(BJ)": 97.4, "r²SCAN-D4": 90.3, "range": "13.0 kJ/mol, 13% of their mean size", "signs": "agree"}, "of_which_zero_point_kJ_mol": -4.3, "entropy_at_298_K_J_mol_K": -182.3, "parting": ["Si–H 1.79 Å, order 0.47", "H–O 1.13 Å, order 0.52"], "forming": ["Si–O 1.86 Å, order 0.65", "H–H 1.12 Å, order 0.39"], "other_bonds_between_the_two": ["Si–H 1.90 Å, order 0.15"], "charge_on_the_first_reactants_atoms_e": -0.11, "structure_Å": "C 0.00 0.00 0.00; H -0.90 0.50 -0.38; H 0.76 -0.03 -0.80; H -0.26 -1.04 0.27; O 0.47 0.72 1.12; Si 1.77 0.21 2.02; H 2.83 -0.71 3.14; O 2.78 -0.22 0.79; C 4.13 -0.62 0.88; H 4.79 0.25 1.00; H 4.40 -1.14 -0.05; H 4.30 -1.30 1.73; N 1.95 1.56 3.05; C 3.01 1.73 4.02; H 3.71 2.53 3.72; H 2.60 2.02 5.01; H 3.58 0.80 4.15; C 1.20 2.80 2.88; H 1.85 3.62 2.52; H 0.77 3.12 3.84; H 0.38 2.66 2.16; C -0.35 -1.02 3.46; H -1.09 -0.57 2.79; H -0.72 -1.98 3.84; H -0.16 -0.33 4.29; O 0.85 -1.25 2.71; H 1.85 -1.25 3.23"}]}], "rates": {"°C": [100, 200, 300, 400], "log10_rate_constant_cm3_per_molecule_and_s": {"ωB97M-V": [-29.9, -26.9, -24.9, -23.4], "PW6B95-D3(BJ)": [-30.1, -27.0, -25.0, -23.5], "PBE0-D3(BJ)": [-29.2, -26.4, -24.4, -23.0], "r²SCAN-D4": [-28.2, -25.6, -23.8, -22.5], "range": [1.9, 1.4, 1.2, 1.0]}, "ωB97M-V_log10_chance_per_collision": [-20.6, -17.6, -15.6, -14.2], "ωB97M-V_limited_at_300_°C_by": "a saddle", "ωB97M-V_tunnelling_factor_at_the_highest_saddle": [2.4, 1.7, 1.4, 1.3]}, "run_times": ["search over shapes, conformers and spins, with the learned potential OrbMol-v2, 3 runs (2 to 21 atoms): 12 to 57 s each on 4 vCPUs (AMD EPYC, Intel Xeon).", "ωB97X-D3(BJ) relaxations and vibrations, and single points in four functionals, in PySCF (21 atoms): 1,013 s on 8 vCPUs (AMD EPYC).", "ωB97X-D3(BJ) relaxations and vibrations, and single points in four functionals, in PySCF, 2 runs (2 to 6 atoms): 8 to 31 s each on 4 vCPUs (AMD EPYC).", "search over shapes, conformers and spins, with the learned potential OrbMol-v2 (25 atoms): 120 s on 16 vCPUs (AMD EPYC).", "ωB97X-D3(BJ) relaxations and vibrations, and single points in four functionals, in PySCF (25 atoms): 1,538 s on 16 vCPUs (AMD EPYC).", "search for a reaction's path, with the learned potential OrbMol-v2, 2 runs (27 atoms): 728 to 929 s each on 16 vCPUs (Intel Xeon).", "ωB97X-D3(BJ) saddle search and vibrations, and single points in four functionals, in PySCF (27 atoms): 1,845 s on 16 vCPUs (AMD EPYC)."]}